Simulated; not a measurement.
{"formula": "Fr3OAt", "space_group": "P6_3/mmc", "property": "Bader charges", "method": {"name": "r²SCAN+rVV10, with Bader's analysis of the density", "program": "our DFT code", "known_error": "In our tests on over 100 crystals, our DFT code's and VASP's mean charges of an element differed by 0.01 e in the median, and by about 0.3 e at most, in perchlorates, where our DFT code's match a calculation with all the electrons."}, "notes": ["A Bader charge is not an oxidation state: in a salt it's usually smaller, and in an alloy it also counts how the atoms share the space.", "Our own script averages the atoms' charges, and gives any maximum of the density on a bond between two like atoms of a non-metal or metalloid to those atoms.", "The values leave out spin–orbit coupling.", "The remaining notes are on the crystal's structure and ground state.", "Nearly all the compounds of At and Fr from which the hull is built are copies of like elements' compounds, so a missing competing phase is likelier than usual.", "Spin–orbit coupling, left out unless a result names it, is strong in At. In our r²SCAN tests it raised four astatides' formation energies by 0.2 eV per At atom, lowered KAtF₄'s by as much, and narrowed the astatides' gaps by up to 0.9 eV.", "The gap in r²SCAN+rVV10 is typically 20 to 30% too narrow, by our tests."], "structure": {"cell": {"a": 8.259, "c": 7.202}, "sites": [["Fr", "6h", 0.8431, 0.6862, 0.25], ["O", "2a", 0, 0, 0], ["At", "2c", "1/3", "2/3", 0.25]], "relaxed_in": "r²SCAN+rVV10", "starting_structure": "a guess, made by putting other elements into another crystal's structure, with its cell estimated from like compounds, by learned potentials and a fit to DFT's volumes"}, "values": {"mean_charges_e": {"Fr": 0.75, "O": -1.45, "At": -0.8}, "mean_basin_volumes_Å3": {"Fr": 43.6, "O": 17.9, "At": 64.1}}, "ground_state": {"method": "r²SCAN+rVV10", "program": "our DFT code", "energy_above_hull_meV_per_atom": 0, "magnetic_order": "none"}, "run_times": {"this_property": ["Our DFT code, r²SCAN+rVV10 single point with Bader charges (10 atoms, 5×5×5 k-mesh): 36 s on 4 vCPUs (Intel Xeon)."]}}